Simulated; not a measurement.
{"formula": "Tl3Cu3V2S8", "space_group": "C2", "property": "orbital make-up of the electronic states", "method": {"name": "r²SCAN, with Löwdin's projections of the states", "program": "our DFT code", "known_error": "In our tests on 61 crystals, our DFT code and VASP agreed within 0.05 eV on a centre and 1 point on a share nine times in ten, but another choice of orbitals often changes a share by 10 to 60% of itself, and typically moves a centre by 0.1 eV, or by 0.3 for an early metal's d and 0.7 for a metal's p."}, "notes": ["Our DFT code projects the states on free atoms' orbitals, made orthogonal by Löwdin's method, and our own script averages over energy, so counts and shares are approximate.", "A shell's centre is the mean energy of the middle 80% of its filled states, over all its element's atoms, and its marks are the means around their 10% and 90% points. Its count includes its share of the bonds, so a formally empty shell has one too.", "Energies are from the valence-band top, and states are counted down to −12 eV, or −17 for Tl 6s, Tl 6p, V 3d and S 3p. A shell may have gaps between its marks, so its centre is a mean and needn't be a level. Weight in a distant band can pull a mark far out, and the centre too.", "The shares of the highest filled and the lowest empty state are means over any states that are degenerate with them. Those within 0.3 eV can differ, since a flatter band nearby can outweigh that state.", "The rest of the states lies in shells that aren't named, such as most elements' outer s, or in no orbital, as between the atoms. Most metals' empty p shells aren't projected on, so their neighbours' counts and shares take in part of that weight.", "These states are calculated without spin–orbit coupling, which would split Tl 6p.", "The remaining notes are on the crystal's structure and ground state.", "r²SCAN puts Cu's and Ag's filled d levels too high, so such a compound's gap is typically 0.6 to 1.1 eV too narrow, and can close."], "structure": {"cell": {"a": 19.257, "b": 5.365, "c": 7.322, "beta": 96.93}, "sites": [["Tl", "2a", 0, 0, 0], ["Tl", "4c", 0.1849, 0.5229, 0.2123], ["Cu", "2b", 0, 0.7641, 0.5], ["Cu", "4c", 0.1265, 0.2615, 0.6808], ["V", "4c", 0.1289, 0.7613, 0.6874], ["S", "4c", 0.0409, 0.5321, 0.7526], ["S", "4c", 0.0961, 0.9881, 0.4436], ["S", "4c", 0.1629, 0.0015, 0.9195], ["S", "4c", 0.2145, 0.5273, 0.6327]], "relaxed_in": "r²SCAN", "starting_structure": "a guess, made by putting other elements into another crystal's structure, and relaxing or resizing it with learned potentials"}, "values": {"filled_shells": {"Tl 6s": {"electrons_per_atom": 1.9, "centre_eV": -4.6, "lower_mark_eV": -6.0, "upper_mark_eV": -1.9}, "Tl 6p": {"electrons_per_atom": 0.8, "centre_eV": null, "lower_mark_eV": null, "upper_mark_eV": -1.1}, "Cu 3d": {"electrons_per_atom": 9.6, "centre_eV": -2.41, "lower_mark_eV": -4.0, "upper_mark_eV": -0.9}, "V 3d": {"electrons_per_atom": 3.8, "centre_eV": -2.89, "lower_mark_eV": null, "upper_mark_eV": -1.2}, "S 3p": {"electrons_per_atom": 4.6, "centre_eV": -3.04, "lower_mark_eV": -5.0, "upper_mark_eV": -0.8}}, "shares_within_0.3_eV_of_the_valence_band_top_percent": {"S 3p": 60, "Cu 3d": 34, "V 3d": 2, "Tl 6p": 1, "Tl 6s": 1, "the rest": 2}, "shares_within_0.3_eV_of_the_conduction_band_bottom_percent": {"V 3d": 64, "S 3p": 19, "Tl 6p": 8, "Cu 3d": 5, "the rest": 4}, "shares_of_the_highest_filled_state_percent": {"S 3p": 64, "Cu 3d": 32, "Tl 6p": 1, "V 3d": 1, "the rest": 2}, "shares_of_the_lowest_empty_state_percent": {"V 3d": 66, "S 3p": 16, "Tl 6p": 10, "Cu 3d": 4, "the rest": 5}}, "ground_state": {"method": "r²SCAN", "program": "our DFT code", "energy_above_hull_meV_per_atom": 0, "magnetic_order": "none"}, "notes_on_the_results": {"notes": ["Part of Tl 6p lies far down, among the s bands, which pull its lower mark down to −13.0 eV, and can pull its centre too, which comes out at −4.91 eV, so neither is given as a value.", "Part of V 3d lies far down, among the s bands, which pull its lower mark down to −6.7 eV, so that isn't given as a value."]}, "run_times": {"this_property": ["Our DFT code, r²SCAN single point with density of states (16 atoms, 100 k-points, 968-point k-mesh for the density of states): 67 s on 16 vCPUs (AMD EPYC)."]}}